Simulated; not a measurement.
{"formula": "SrRh3Si7", "space_group": "R-3c", "property": "plasma frequency and Fermi velocity", "method": {"name": "r²SCAN", "program": "The DFT code and BoltzTraP2 26.3.1", "known_error": "In our tests on 28 metals, its plasma frequencies missed the measured ones by 13% in the median and were mostly too high, most of all in the magnets Fe and FeSn, at 1.7 and 2.6 times the measured."}, "notes": ["BoltzTraP2 interpolated the bands from 80 irreducible k-points. The sums over the Fermi surface are at 300 K, without spin–orbit coupling. The plasma frequency is Drude's, unscreened. All electrons are taken to have one mean free path λ, which isn't calculated. Correlations that make electrons heavier are left out."], "values": {"plasma_frequency_eV": 2.43, "rms_fermi_velocity_1e5_m_per_s": 3.65, "resistivity_times_mean_free_path_1e-16_ohm_m2": 32.1, "lowest_plasma_frequency_eV": 2.03, "highest_plasma_frequency_eV": 2.61, "resistivity_times_mean_free_path_along_best_axis_1e-16_ohm_m2": 27.6, "resistivity_times_mean_free_path_along_worst_axis_1e-16_ohm_m2": 47.8}, "structure": {"cell": {"a": 7.661, "c": 20.127}, "sites": [["Sr", "6b", 0, 0, 0], ["Rh", "18e", 0.3186, 0, 0.25], ["Si", "6a", 0, 0, 0.25], ["Si", "36f", 0.0114, 0.1991, 0.1381]], "relaxed_in": "r²SCAN", "starting_structure": "a guess, made by putting other elements into a known structure and scaling its cell"}, "ground_state": {"method": "r²SCAN", "program": "dft", "energy_above_hull_meV_per_atom": 42, "magnetic_order": "none"}, "notes_on_the_results": {"notes": ["The plasma frequency is 2.61 eV in the ab plane and 2.03 along c, with a root mean square of 2.43. On their own k-mesh, these sums have 0.26 states per eV and atom at the Fermi level.", "The resistivity times λ is 27.6 × 10⁻¹⁶ Ω m² in the ab plane and 47.8 along c, with a harmonic mean of 32.1."]}, "run_times": {"this_property": ["r²SCAN single point with band energies, 3 runs (22 atoms, 5×5×5 k-mesh): from 7 s (bands at 32 k-points) to 31 s (bands at 320 k-points) on 16 vCPUs (Intel Xeon), summing to 51 s.", "BoltzTraP2, band interpolation and Boltzmann transport, 2 runs (22 atoms, 5 bands): 2 s (32 irreducible k-points) and 3 s (80 irreducible k-points) on 4 vCPUs (Intel Xeon).", "Together these used 14 vCPU-minutes."]}}